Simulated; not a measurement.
{"reaction": "MoOF4 + Si(OH)(NH2)3 → Mo(OSi(NH2)3)(OH)F4", "site": "Si(OH)(NH2)3 stands for a silanol on nitride. The surface is silicon nitride.", "what": "Addition across Mo=O.", "about": "In area-selective deposition, unwanted growth often starts at a few sites or flaws of the surface that should stay bare. This is one first reaction at such a site, of a precursor, a fragment of one, an inhibitor, a co-reactant or a by-product. The second reactant is a small molecule that stands for one site of a surface, and its other groups only cap the bonds that would go on into the solid. It's free in the gas, so it lacks the solid's stiffness, crowding and neighbouring sites, and a cap that bends round and binds can set a value or a trend. Each molecule is taken as a monomer, though some dimerise, as many of Al's do. The entropies and rates are those of two free molecules, so they don't give a chance of sticking to a surface. The reaction was listed by rule, so the same pair may react faster in another way, and its molecules may never have been made. A complex may be held by a cap, and needn't be the lowest. Formulas show which atoms were joined at the start, and no multiple bonds.", "method": {"program": "PySCF 2.15.1, in Gaussian basis sets with density fitting. Elements beyond Kr have scalar-relativistic core potentials, and lighter ones no relativity.", "search": "The learned potential OrbMol-v2 searched each molecule's shapes, conformers and spins. It sought the path from random guesses with the bonds half made, and by drawing the free molecules together, and followed each saddle down on both sides. Isomers of one complex are taken to interconvert freely.", "structures": "The lowest few forms of each molecule and the lowest path's saddles were relaxed in ωB97X-D3(BJ), in def2-TZVP with def2-SVP on C and H. So were that path's intermediates, and the reactants' complex and the deepest one where the potential binds them by over 34 kJ/mol, in one whole spin. That functional also gave the harmonic vibrations (by finite differences), the dipoles, the Mayer bond orders and the Hirshfeld charges, whose free atoms are spherical, spin-restricted Hartree–Fock ones."}, "no_result": "Mo(OSi(NH2)3)(OH)F4 has no result, as its calculation gave no sound minimum. So no path was sought.", "run_times": ["search over shapes, conformers and spins, with the learned potential OrbMol-v2, 3 runs (6 to 18 atoms): 22 to 202 s each on 4 vCPUs (AMD EPYC, Intel Xeon).", "ωB97X-D3(BJ) relaxations and vibrations, and single points in four functionals, in PySCF, 2 runs (6 to 12 atoms): 175 to 212 s each on 8 vCPUs (AMD EPYC).", "ωB97X-D3(BJ) relaxations and vibrations, and single points in four functionals, in PySCF (18 atoms): 4,762 s on 16 vCPUs (AMD EPYC)."]}